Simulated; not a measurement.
{"property": "how strain changes a point defect's energies", "host": "β-Ga2O3", "formula": "Ga2O3", "defect": "Rh on a site of Ga", "symbol": "Rh_Ga", "method": "Plane-wave PAW DFT, in a supercell of 170 sites with one k-point away from Γ, Gaussian smearing of 0.01 eV and no symmetry, at 0 K and without vibrations, dispersion or spin–orbit coupling. Each charge starts from its own lowest site, structure and spin, which a search of many sites, rebonded shapes and random moves had found in r²SCAN and HSE06, without strain. HSE06 relaxed the atoms to 0.005 eV/Å without strain, and to 0.01 at each strain of the series. DD-r²SCAN and r²SCAN each moved the atoms again, without strain. Each method has its own lattice and elastic constants, and its cutoff's middle is 510 eV in HSE06, 570 eV in DD-r²SCAN and 570 eV in r²SCAN. DD-r²SCAN is a dielectric-dependent global hybrid on r²SCAN, whose 26.5% of exact exchange is the inverse of r²SCAN's optical permittivity. G₀W₀ gives only the slope of the host's gap, on r²SCAN's orbitals and lattice and among 4×2×2 k-points, and warned that its gap or screening isn't converged. Each relaxed cell was searched for lower electronic states, with an open shell's net spin held. A strained one starts from the unstrained structure and magnetic order, so another form may come lower under strain. Dipoles come from the stress less the perfect supercell's, averaged over the defect's own symmetry. Charged formation energies have Kumagai and Oba's correction, with r²SCAN's static permittivity and its slope in the strain. Their dipoles take the band edge's own slope, in place of the program's estimated offset.", "known_error": "Against measurements, and as a share of their mean size, HSE06 missed the volumes of 12 dopants in Si, Ge, GaAs and diamond by 20% on average, the pressure shifts of 16 levels in Si, Ge, GaAs and InP by 19%, and the traceless dipoles of 6 defects in Si and diamond by 26%, with every clear sign right. Most of those levels' shifts are largely the band's own. No other host was checked, and so no oxide or nitride.", "definitions": "Strain and stress are positive in tension. The conventional cell's a lies along x and its b in the plane of x and y, and tensors are listed as xx, yy, zz, yz, xz and xy. The elastic dipole is minus the formation energy's slope in the strain, with the atoms' chemical potentials fixed. The relaxation volume is that energy's slope in the pressure, where 1 Å³ is 6.24 meV/GPa. It's the crystal's change of volume at a fixed number of sites. An atom's listed neighbours are only its nearest, and may leave out bonds that are over about a tenth longer. A charged defect's values depend on where its electrons go, and have the Fermi level tied to the valence band's top unless they name the conduction band. Where a strain splits either edge, dipoles and slopes take its mean, while the series takes the highest valence state and the lowest conduction one. Under biaxial strain the crystal is a film on the named plane with a free face, and under uniaxial stress a bar along the named direction with free sides, both by linear elasticity. The values hold only for the printed form and its copies under the host's symmetry. Any form on an unlike site or along an unlike bond wasn't strained, though it can lie close in energy and have slopes of the other sign.", "notes": ["All the methods share a supercell and k-point that needn't have the host's symmetry. Where an unpaired electron has nearly equal orbitals to choose from, that can pick one or turn the dipole."], "host_crystal": {"space_group": "C2/m", "a_b_c_Å": {"HSE06": [12.279, 3.042, 5.808], "DD-r²SCAN": [12.163, 3.017, 5.77], "r²SCAN": [12.256, 3.04, 5.809]}, "β_in_HSE06_degrees": 103.8, "volume_per_atom_Å3": {"HSE06": 10.53, "DD-r²SCAN": 10.28, "r²SCAN": 10.51}, "bulk_modulus_GPa": {"HSE06": 181, "DD-r²SCAN": 197, "r²SCAN": 181}, "elastic_constants_in_HSE06_GPa": {"C11": 246, "C12": 127, "C13": 135, "C15": -19, "C22": 357, "C23": 81, "C25": 14, "C33": 358, "C35": 8, "C44": 52, "C46": 18, "C55": 76, "C66": 99}, "band_gap_eV": {"HSE06": 4.19, "DD-r²SCAN": 5.74, "r²SCAN": 3.02}, "gap_under_pressure_meV_per_GPa": {"HSE06": 46.3, "DD-r²SCAN": 44.7, "r²SCAN": 45.0, "G₀W₀": 53.8}, "dipole_to_add_per_unit_charge_for_the_conduction_band_in_HSE06_eV": [8.4, 7.8, 9.0, 0.0, -0.6, 0.0]}, "states": [{"charge": 2, "net_spin_μB": 2, "structure_in_HSE06": {"point_group_within_0.04_Å": "m", "in_words": "One Rh has 6 O at 1.91 to 2.02 Å, and lies on a site of Ga, which in the perfect crystal has 6 neighbours at a mean 2.00 Å. The largest moments, in μB, are 1.06 on Rh, 0.24 on O, 0.24 on O and 0.18 on O.", "nearest_atoms_Å": ["Rh 0.00 0.00 0.00", "O -1.88 0.00 -0.34", "O 0.28 1.47 -1.18", "O 0.28 -1.47 -1.18", "O 1.86 0.00 0.57", "O -0.17 -1.50 1.33", "O -0.17 1.50 1.33"]}, "Bader_charges_and_volumes_in_HSE06": "Rh +1.92 e and 10.0 Å³; the perfect host's Ga +2.01 e and 7.7 Å³; the perfect host's O -1.34 e and 12.4 Å³", "elastic_dipole_eV": {"HSE06": [0.5, 3.7, 3.1, 0.0, 0.1, 0.0], "r²SCAN": [0.5, 4.1, 3.4, 0.0, 0.0, 0.0]}, "relaxation_volume_Å3": {"HSE06": 1.9, "DD-r²SCAN": 2.0, "r²SCAN": 2.1}, "relaxation_volume_with_the_Fermi_level_at_the_conduction_band_Å3": {"HSE06": 16.7, "DD-r²SCAN": 16.3, "r²SCAN": 16.5}, "slopes_of_the_formation_energy": {"meV_per_%_of_biaxial_strain": {"(0 0 1)": {"HSE06": -24, "DD-r²SCAN": -29, "r²SCAN": -24}}, "meV_per_%_of_strain_under_uniaxial_stress": {"[1 0 0]": {"HSE06": 15, "DD-r²SCAN": 16, "r²SCAN": 18}}}}, {"charge": 1, "net_spin_μB": 1, "structure_in_HSE06": {"point_group_within_0.04_Å": "m", "in_words": "One Rh has 6 O at 1.93 to 2.03 Å, and lies on a site of Ga, which in the perfect crystal has 6 neighbours at a mean 2.00 Å. The largest moments, in μB, are 0.69 on Rh and 0.15 on O.", "nearest_atoms_Å": ["Rh 0.00 0.00 0.00", "O -1.89 0.00 -0.40", "O 0.34 1.51 -1.22", "O 0.34 -1.52 -1.22", "O 1.89 0.00 0.60", "O -0.15 -1.52 1.33", "O -0.15 1.52 1.33"]}, "Bader_charges_and_volumes_in_HSE06": "Rh +1.75 e and 10.5 Å³", "elastic_dipole_eV": {"HSE06": [0.1, 2.5, 1.5, 0.0, 0.4, 0.0], "DD-r²SCAN": [0.5, 3.2, 2.1, 0.0, 0.5, 0.0], "r²SCAN": [0.5, 3.2, 2.2, 0.0, 0.4, 0.0]}, "relaxation_volume_Å3": {"HSE06": 1.1, "DD-r²SCAN": 1.4, "r²SCAN": 1.6}, "relaxation_volume_with_the_Fermi_level_at_the_conduction_band_Å3": {"HSE06": 8.5, "DD-r²SCAN": 8.6, "r²SCAN": 8.8}, "slopes_of_the_formation_energy": {"meV_per_%_of_biaxial_strain": {"(0 0 1)": {"HSE06": -18, "DD-r²SCAN": -25, "r²SCAN": -24}}, "meV_per_%_of_strain_under_uniaxial_stress": {"[1 0 0]": {"HSE06": 10, "DD-r²SCAN": 9, "r²SCAN": 10}}}}, {"charge": 0, "net_spin_μB": 0, "structure_in_HSE06": {"point_group_within_0.1_Å": "m", "in_words": "One Rh has 6 O at 2.01 to 2.06 Å, and lies on a site of Ga, which in the perfect crystal has 6 neighbours at a mean 2.00 Å.", "nearest_atoms_Å": ["Rh 0.00 0.00 0.00", "O -1.96 0.00 -0.47", "O 1.92 0.00 0.62", "O 0.34 1.56 -1.24", "O 0.34 -1.56 -1.24", "O -0.16 -1.55 1.33", "O -0.16 1.55 1.33"]}, "Bader_charges_and_volumes_in_HSE06": "Rh +1.45 e and 11.5 Å³", "elastic_dipole_eV": {"HSE06": [2.0, 3.2, 2.0, 0.0, 0.8, 0.0], "DD-r²SCAN": [2.5, 3.9, 2.6, 0.0, 0.9, 0.0], "r²SCAN": [2.4, 3.8, 2.5, 0.0, 0.9, 0.0]}, "relaxation_volume_Å3": {"HSE06": 2.1, "DD-r²SCAN": 2.4, "r²SCAN": 2.5}, "slopes_of_the_formation_energy": {"meV_per_%_of_biaxial_strain": {"(0 0 1)": {"HSE06": -41, "DD-r²SCAN": -49, "r²SCAN": -48}}, "meV_per_%_of_strain_under_uniaxial_stress": {"[1 0 0]": {"HSE06": -7, "DD-r²SCAN": -9, "r²SCAN": -7}}}}], "levels": [{"transition": "(+2/+1)", "notes": ["In r²SCAN it lies outside the gap."], "above_the_valence_band_eV": {"HSE06": 0.32, "DD-r²SCAN": 0.81, "r²SCAN": -0.07}, "growth_of_its_distance_from_the_valence_band_meV_per_GPa": {"HSE06": -5, "DD-r²SCAN": -4, "r²SCAN": -3}, "growth_of_its_distance_from_the_conduction_band_meV_per_GPa": {"HSE06": 51, "DD-r²SCAN": 48, "r²SCAN": 48}}, {"transition": "(+1/0)", "above_the_valence_band_eV": {"HSE06": 1.51, "DD-r²SCAN": 2.11, "r²SCAN": 0.98}, "growth_of_its_distance_from_the_valence_band_meV_per_GPa": {"HSE06": 6, "DD-r²SCAN": 6, "r²SCAN": 6}, "growth_of_its_distance_from_the_conduction_band_meV_per_GPa": {"HSE06": 40, "DD-r²SCAN": 39, "r²SCAN": 39}}], "agreement_of_the_methods": "Each of the defect's volumes and slopes has 3 methods. Of the 15 that aren't close to zero, they agree on every sign, and their range is a median 17% of the largest size. They agree on the order of the charges' volumes.", "series_in_HSE06": {"hydrostatic_pressure": {"volume_change_%": [-1.5, 0.0, 1.5], "pressure_GPa": [2.8, 0.0, -2.63], "band_gap_eV": [4.316, 4.19, 4.065], "charge_+2": {"change_in_formation_energy_meV": [34, 0, -35], "the_same_at_the_conduction_band_meV": [285, 0, -285], "mean_distance_from_Rh_to_its_6_nearest_O_Å": [1.944, 1.951, 1.957]}, "charge_+1": {"change_in_formation_energy_meV": [20, 0, -19], "the_same_at_the_conduction_band_meV": [146, 0, -144], "mean_distance_from_Rh_to_its_6_nearest_O_Å": [1.978, 1.985, 1.992]}, "charge_0": {"change_in_formation_energy_meV": [36, 0, -34], "mean_distance_from_Rh_to_its_6_nearest_O_Å": [2.023, 2.031, 2.038]}, "(+2/+1)_above_the_valence_band_eV": [0.309, 0.323, 0.339], "(+1/0)_above_the_valence_band_eV": [1.53, 1.514, 1.499]}, "biaxial_strain_on_(0 0 1)": {"strain_%": [-2.0, -1.0, 0.0, 1.0, 2.0], "stress_GPa": [-7.17, -3.62, 0.0, 3.62, 7.17], "volume_change_per_unit_strain": 1.39, "band_gap_eV": [4.386, 4.293, 4.19, 4.038, 3.861], "rise_of_the_valence_top_beyond_its_mean_slope_meV": [-2, -1, 0, 41, 98], "charge_+2": {"change_in_formation_energy_meV": [31, 20, 0, 54, 134], "the_same_at_the_conduction_band_meV": [423, 226, 0, -251, -524], "mean_distance_from_Rh_to_its_6_nearest_O_Å": [1.939, 1.945, 1.951, 1.957, 1.963]}, "charge_+1": {"change_in_formation_energy_meV": [28, 16, 0, 21, 56], "the_same_at_the_conduction_band_meV": [224, 119, 0, -131, -273], "mean_distance_from_Rh_to_its_6_nearest_O_Å": [1.973, 1.979, 1.985, 1.991, 1.998]}, "charge_0": {"change_in_formation_energy_meV": [76, 40, 0, -42, -85], "mean_distance_from_Rh_to_its_6_nearest_O_Å": [2.017, 2.023, 2.031, 2.038, 2.046]}, "(+2/+1)_above_the_valence_band_eV": [0.32, 0.319, 0.323, 0.29, 0.245], "(+1/0)_above_the_valence_band_eV": [1.562, 1.537, 1.514, 1.452, 1.373]}, "uniaxial_stress_along_[1 0 0]": {"strain_%": [-1.0, 0.0, 1.0], "stress_GPa": [-1.6, 0.0, 1.59], "volume_change_per_unit_strain": 0.39, "band_gap_eV": [4.221, 4.19, 4.157], "charge_+2": {"change_in_formation_energy_meV": [-17, 0, 18], "the_same_at_the_conduction_band_meV": [45, 0, -48], "mean_distance_from_Rh_to_its_6_nearest_O_Å": [1.949, 1.951, 1.952]}, "charge_+1": {"change_in_formation_energy_meV": [-10, 0, 12], "the_same_at_the_conduction_band_meV": [20, 0, -21], "mean_distance_from_Rh_to_its_6_nearest_O_Å": [1.984, 1.985, 1.986]}, "charge_0": {"change_in_formation_energy_meV": [8, 0, -7], "mean_distance_from_Rh_to_its_6_nearest_O_Å": [2.029, 2.031, 2.032]}, "(+2/+1)_above_the_valence_band_eV": [0.329, 0.323, 0.317], "(+1/0)_above_the_valence_band_eV": [1.532, 1.514, 1.495]}}, "run_times": ["HSE06 relaxation and search for lower states of the perfect supercell, in the DFT code (170 atoms): 29 s on one H200.", "HSE06 relaxation and search for lower states, in the DFT code, 3 runs (170 atoms): 34 to 57 s each on one H100.", "HSE06 relaxations and searches for lower states under strain of the perfect supercell, in the DFT code, 2 runs (170 atoms): 53 to 57 s each on one H200.", "HSE06 relaxations and searches for lower states under strain of the perfect supercell, in the DFT code (170 atoms): 91 s on one H100.", "HSE06 relaxations and searches for lower states under strain, in the DFT code, 3 runs (170 atoms): 230 to 376 s each on one H100.", "DD-r²SCAN relaxation and search for lower states of the perfect supercell, in the DFT code (170 atoms): 42 s on one H200.", "DD-r²SCAN relaxation and search for lower states, in the DFT code, 3 runs (170 atoms): 68 to 122 s each on one H100.", "r²SCAN relaxation and search for lower states of the perfect supercell, in the DFT code (170 atoms): 139 s on 8 vCPUs (AMD EPYC).", "r²SCAN relaxation and search for lower states, in the DFT code, 3 runs (170 atoms): 412 to 599 s each on 8 vCPUs (AMD EPYC, Intel Xeon)."]}